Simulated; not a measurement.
{"property": "local vibrational modes of a defect", "host": "α-quartz SiO₂", "formula": "SiO2", "defect": "an interstitial Si", "symbol": "Si_i", "charge": "+4", "space_group_of_the_host": "P3_221", "series": ["Local modes of an interstitial atom in α-quartz SiO₂", "Local modes of Si_i in α-quartz SiO₂, by charge", "Local modes of Si_i(+4) across hosts"], "method": "Every value is calculated by DFT, and not measured, in the plane-wave PAW program VASP 6.6.1, and is in the meta-GGA r²SCAN unless it's under another method's name. The cell has 72 sites, on the lattice of r²SCAN in our DFT code, with one mean-value k-point, a cutoff of 500 eV and the PAW files O_GW_new and Si. Its charge has a uniform background, and its forces no correction for that. Each run began with a rough one in PBEsol, from neutral atoms, whose mismatch in charge can set off a BRMIX warning there. The form and spin that it starts from were the lowest at this charge in HSE06, in a search of many sites, shapes and spins in our DFT code, in which this charge is stable for some Fermi levels. That leaves out states whose carrier spreads into the host's bands. Such a search misses a lower form in about 4% of cases. r²SCAN relaxed that start, and moved the light atom (Si#1) by ±0.02 Å along three axes. The other force constants began as the perfect supercell's in r²SCAN, with guessed springs for new bonds. Those that a local mode needs were then calculated, by further moves along it, until at least 95% of it lay along calculated moves. That analysis is by our own code. To compare methods, the screened hybrid HSE06 and the GGAs PBEsol and RPBE were each set to relax the defect in that cell, and to move it there along the highest of those modes, up to three (only the highest of a degenerate set), allowing for a small change in their shape. All keep that one lattice. Each method's own would change its values. There is no dispersion term, spin–orbit coupling, temperature or zero-point expansion of the lattice.", "lab_check": "For modes of heavier atoms, r²SCAN passed a check against 45 measured lines in semiconductors, with none in an oxide. It found no mode for one. Its harmonic values of the rest were 2.0% off on average and 9% at worst, and its changes between defects in one host were 8% off, with the right sign in 269 of the 270 that were over 3%. HSE06 was about 2% off, and PBEsol and RPBE 3 to 4% too low. Over both H and heavier atoms, 45 isotope shifts were 4.6% off. Most of the measured lines were read in abstracts, reviews and tables, and no mode in a gap of the host's bands was among them.", "known_error": "In 95 defects in oxides, nitrides and other crystals with wide gaps, a cell of about twice this size changed local modes by 0.5% on average and 2.6% at most, but for one that relaxed otherwise. A 2×2×2 k-mesh changed those of about 120 defects by 0.2% on average and 3% at most. Harder PAW files at 950 eV changed 115 defects' modes by 0.5% on average and 7% at most. Moving every atom changed three defects' by at most 0.2%. A mode near a band's edge can count as local in one cell and not in another, and one can be missed if it's weakly localised, above all in a gap, or if it lies mostly on a displaced neighbour. Under 1,000 cm⁻¹ HSE06's values, which come from its forces, are now and then rough. ", "definitions": "A local mode here lies outside the perfect crystal's phonon bands (over 1% above their top, or in a gap and 2.5% clear of them), and has at least 30% of its kinetic energy on the light atoms and their neighbours. The defect's other atoms may have modes of their own, which are given apart, and only where they were calculated and lie over 2% above the bands. The point group is that of the atoms within about 3 Å of the defect, to 0.05 Å. Modes that it makes degenerate are given as one, at their mean, since the cell's shape and its k-points can split them, and can lower the point group too. Wavenumbers are harmonic unless they're called anharmonic, and are for each element's commonest isotope. Whether a mode shows in infrared absorption or Raman scattering isn't calculated. A light atom's force constants and own wavenumbers are with every other atom held, along its three principal axes, and aren't lines of a spectrum. Its quartiles are those of the wavenumbers among which its kinetic energy along that axis is shared once all atoms move. Inside the host's bands these are rough, since they rest mostly on the perfect crystal's force constants, and are no sharp lines. A small v is a vacancy.", "notes": ["The partly guessed force constants suggest a further mode above the host's bands, on the defect's other atoms, and higher than the local modes. It wasn't calculated, and may be false."], "structure_in_r²SCAN": {"shape": "One Si lies between the sites, with 4 O at 1.57 to 1.75 Å. One Si lies between the sites, with 4 O at 1.56 to 1.75 Å. A 4-fold site of Si is empty, 2.40 Å from the Si and 2.21 Å from the Si. Those two atoms are 4.61 Å apart.", "point_group": "C1", "atoms_Å": {"Si#1": "0.000 0.000 0.000", "O#2": "0.988 0.392 -1.162", "O#3": "-0.063 1.088 1.138", "O#4": "-1.500 -0.669 -0.604", "O#5": "0.171 -1.634 0.606", "Si#6": "2.378 3.946 -0.075"}, "largest_force_left_eV/Å": 0.008}, "electrons_in_r²SCAN": {"net_spin_μB": 0, "least_gap_within_one_spin_at_the_k_point_eV": 6.02, "energies_of_other_net_spins_above_it_unrelaxed_eV": {"2 μB": 6.23}}, "top_of_the_host's_phonon_bands_in_r²SCAN": "1226 cm⁻¹, from the force constants of a perfect cell of 144 sites. Those lack the long-range field of the longest longitudinal optical waves, which may lie higher, or in a gap. Without that field a gap among the optical bands can also close, and a mode in it then isn't listed.", "local_modes": [{"r²SCAN_wavenumber_cm⁻¹": 935, "degeneracy": 1, "lies": "in the gap between the host's phonon bands, from 861 to 1062 cm⁻¹", "motion": "It's mostly a motion of other atoms, with under a tenth of its kinetic energy on Si#1.", "shares_of_its_kinetic_energy": {"O#5": 0.46, "O#4": 0.4}, "moves_for_a_longest_of_1": {"Si#1": "0.05 0.09 0.00", "O#2": "-0.03 0.01 0.05", "O#4": "-0.62 0.41 -0.55", "O#5": "0.69 -0.38 0.61"}, "changes_of_bonds_with_those_moves": {"Si#1–O#2": -0.11, "Si#1–O#4": 0.64, "Si#1–O#5": 0.72}, "by_method_cm⁻¹": {"r²SCAN": 935, "HSE06": 945, "PBEsol": 905, "RPBE": 885}, "methods'_range_as_%_of_their_mean": 6.5}], "light_atoms_in_r²SCAN": [{"atom": "Si#1", "neighbours_Å": {"O#2": 1.574, "O#3": 1.576, "O#4": 1.75, "O#5": 1.751}, "principal_axes": [{"axis": "-0.43 0.29 0.85", "force_constant_eV/Å²": 63.9, "own_wavenumber_cm⁻¹": 788, "quartiles_cm⁻¹": [220, 730, 1090]}, {"axis": "0.53 0.84 -0.02", "force_constant_eV/Å²": 46.7, "own_wavenumber_cm⁻¹": 674, "quartiles_cm⁻¹": [290, 650, 830]}, {"axis": "0.73 -0.45 0.52", "force_constant_eV/Å²": 20.8, "own_wavenumber_cm⁻¹": 449, "quartiles_cm⁻¹": [260, 360, 560]}]}], "bonds_by_method_Å": {"mean from Si#1 to O#2 and O#3": {"r²SCAN": 1.575, "HSE06": 1.571, "PBEsol": 1.586, "RPBE": 1.592}}, "host_crystal": {"primitive_cell_Å": ["4.9192 0.0000 0.0000", "-2.4596 4.2602 0.0000", "0.0000 0.0000 5.4160"], "supercell_matrices": {"72 sites": [[-1, -2, -1], [1, 2, -1], [2, 0, -1]]}}, "run_times": ["r²SCAN relaxation, force constants and local modes, in VASP, in the small cell (73 atoms): 3,632 s on 16 vCPUs (Intel Xeon).", "HSE06 relaxation and displacements, in VASP, in the small cell (73 atoms): 2,767 s on 16 vCPUs (AMD EPYC).", "PBEsol relaxation and displacements, in VASP, in the small cell (73 atoms): 580 s on 16 vCPUs (AMD EPYC).", "RPBE relaxation and displacements, in VASP, in the small cell (73 atoms): 542 s on 16 vCPUs (AMD EPYC).", "r²SCAN single point at another spin, in VASP, in the small cell (73 atoms): 174 s on 16 vCPUs (AMD EPYC)."]}